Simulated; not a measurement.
{"formula": "Y9Al3O2", "space_group": "P-3m1", "property": "phonon-limited electrical resistivity", "method": {"name": "An attempt at harmonic phonons and their coupling to the electrons by linear response in r²SCAN, without spin–orbit coupling, and then at the Boltzmann equation, whose result our own script scales to the converged plasma energy", "program": "dft", "known_error": "In our tests it gave 0.35 to 1.6 times the measured resistivities of 37 compounds, and typically 0.85 times."}, "caution": "Some of these results are doubtful; see the notes after them.", "values": {"resistivity_300K_microohm_cm": null}, "structure": {"cell": {"a": 6.738, "c": 8.26}, "sites": [["Y", "3e", 0.5, 0, 0], ["Y", "6i", 0.1675, 0.8325, 0.3325], ["Al", "1a", 0, 0, 0], ["Al", "2d", "1/3", "2/3", 0.6669], ["O", "2d", "1/3", "2/3", 0.1587]], "relaxed_in": "r²SCAN", "starting_structure": "a guess, made by putting other elements into a known structure and scaling its cell"}, "ground_state": {"method": "r²SCAN", "program": "dft", "energy_above_hull_meV_per_atom": 49, "magnetic_order": "ferromagnetic", "kind_of_order_is_decided_in_this_method": false}, "notes_on_the_results": {"notes": ["No value is given. The ground state has moments, which a run in PBEsol didn't keep, and this calculation is of the crystal without them.", "The run's numbers follow all the same. They may be far off.", "The DFT code relaxed the crystal again in r²SCAN, where its volume is 0.3% smaller. Linear response gave its harmonic phonons and their coupling to the electrons, on a mesh that stands for a supercell 14 Å wide. The electrons' smearing of 0.4 eV, with which the phonons were calculated, can hide a weak charge-density wave. For the sums over the Fermi surface, the phonons and their coupling were interpolated onto a much denser mesh.", "By the Boltzmann equation, phonons give a perfect crystal 99.4 μΩ cm at 300 K, as the inverse of its mean conductivity. It is 103 in the plane of a and b, and 92.2 along c.", "Carriers, in r²SCAN: a plasma energy of 2.84 eV, 1.05 states per eV per atom at the Fermi level, and a root mean square speed of 0.26 × 10⁶ m/s. The plasma energy is a root mean square over directions. It is 2.76 in the plane of a and b, and 3.00 along c. The density of states is averaged over much less than 0.1 eV, and a mean over that range differs from it.", "Scattering: λ = 0.80, and λ_tr = 0.82 with each collision counted by how much it turns the current. Half of λ_tr comes from phonons under 14.9 meV. The lifetime, by Drude's formula, is 6.10 fs.", "In μΩ cm, the resistivity is 1207 λ_tr over the square of the plasma energy in eV, times 0.95 for how fully 300 K excites the phonons, and times 0.85 for the rest: the current favours the states that scatter least, and the bands change within kT of the Fermi level. With only the temperature and the phonons' excitation changed, as in Ziman's formula, it rises by 0.364% per K at 300 K, and falls to 16.3 μΩ cm at 77 K, where that formula errs high. Half of the resistivity at 77 K comes from phonons under 13.0 meV.", "The mean free path, weighted by the current, is 2.13 nm. That is so short that a real crystal's resistivity would begin to saturate, below this value. A square wire 8 nm wide along c, the best of three directions at right angles, would have 116 μΩ cm, if its walls scatter every electron diffusely. Wires in other directions may differ: in our two tests on cubic metals, they gave up to 7% more in NiAl, and about twice as much in ReO₃.", "By Drude's formula, the resistivity is scaled from the plasma energy on the Fermi surface's mesh to the converged one. The mean free path isn't scaled, and its change with the mesh isn't given. With an eighth of the points on the mesh for the Fermi surface, the resistivity comes out within 1%, and the wire's differs by under 1%. The density of states on the mesh for the Fermi surface is 6% above the converged one, so λ is probably about as much too high. The figure that is given for the states at the Fermi level is the converged one, and not the mesh's. There were 2 runs, in which the phonons' mesh, the k-points and the Fermi surface's mesh stood for supercells of the following widths. At 14, 29 and 86 Å, the Fermi surface wasn't well resolved, and λ was 0.80. The run at 14, 29 and 114 Å gave this result. The phonons' own mesh wasn't refined. The phonons were calculated directly at none of the wavevectors that would double the primitive cell, so an instability there could be missed.", "The Fermi level lies on a narrow peak, where the density of states is 27% above its mean over about 0.2 eV either way. The smeared phonons don't feel that peak, and scattering would wash it out, so λ may be too high. Spin fluctuations are left out, and if they are strong here they would add to the resistivity.", "The remaining notes are on the crystal's structure and ground state.", "The magnetic order is undecided, since a rougher run with opposed spins, which are slight within the atomic spheres, ended near or below parallel spins and wasn't followed up. DFT often gives a metal weak moments that the real one lacks, so this one's may not be real."]}, "run_times": {"this_property": ["r²SCAN single point, 2 runs (14 atoms): 5 s (36 k-points) and 25 s (288 k-points) on 4 vCPUs (Intel Xeon).", "r²SCAN relaxation (14 atoms, 144 k-points, 4 steps): 7 s on 16 vCPUs (Intel Xeon).", "r²SCAN DFPT electron–phonon coupling with its ground state, Boltzmann resistivity and Eliashberg equations, 2 runs (14 atoms, 72 k-points, 9-point q-mesh): 32 min (1,944-point fine k- and q-mesh) and 36 min (4,608-point fine k- and q-mesh) on 60 vCPUs (Intel Xeon).", "Together these used 67 vCPU-hours."]}}